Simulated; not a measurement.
{"series": "Adsorption of compounds of Hf on chlorinated monoclinic HfO₂(-111), with 2.3 terminal Cl and 6.9 bridging Cl per nm²", "what_changes": "the ligands", "about": "These values are gathered from the members' own records, and the series may have further members that aren't given here. A pair of members is compared in the methods that have both. The methods disagree on it if two put it in opposite orders, each by more than any stated margin, and it's otherwise too close to tell if one is within that margin. Signs are counted likewise. A percentage is null where the mean size is within the margin. Agreement between methods doesn't show that they're right.", "quantities": [{"quantity": "adsorption energy, in eV", "methods_and_checks": ["Plane-wave PAW DFT, with one adsorbate in a periodic slab's cell. A learned potential proposed the poses, r²SCAN+rVV10 relaxed the best, and the other functionals took its lowest structure, which they relaxed again on metals and left as it was elsewhere, so another form may be lower in them. Each value is for the lowest structure found in which the adsorbate stays whole, counted from the clean slab and the free adsorbate, and is negative for binding. A member that reacted in every start, or in effect in its lowest structure, is missing. Reactions weren't searched for and no barrier was calculated, so a member with no remark on a lower product may be only metastable too. Members can also differ in their cell, as each one's coverage shows, and unlike surfaces in their slab's thickness and in how fully they're ended."], "members": [{"member": "HfCl4", "note": "0.8 per nm²; Hf bonded to the surface's Cl at 2.82 Å; its class is unchecked against measurements", "r²SCAN+rVV10": -0.55, "rev-vdW-DF2": -0.44, "RPBE-D3": -0.42, "HSE06-D3": -0.78, "ωB97M-V": -0.63}, {"member": "Hf(NMe2)4", "note": "0.8 per nm²; no bond to the surface; its class is unchecked against measurements", "r²SCAN+rVV10": -0.72, "rev-vdW-DF2": -0.62, "RPBE-D3": -0.72, "HSE06-D3": -0.9, "ωB97M-V": -0.83}, {"member": "HfCp(NMe2)3", "note": "0.8 per nm²; no bond to the surface; its class is unchecked against measurements", "r²SCAN+rVV10": -0.74, "rev-vdW-DF2": -0.64, "RPBE-D3": -0.73, "HSE06-D3": -0.92, "ωB97M-V": -0.87}, {"member": "Hf(NEtMe)4", "note": "0.8 per nm²; no bond to the surface; its class is unchecked against measurements", "r²SCAN+rVV10": -0.87, "rev-vdW-DF2": -0.78, "RPBE-D3": -0.89, "HSE06-D3": -1.1, "ωB97M-V": -1.01}], "agreement": {"margin": 0.05, "all methods": {"on_each_member's_sign": {"agree": 4, "disagree": 0}, "on_each_pair's_order": {"agree": 5, "disagree": 0, "too_close_to_tell": 1}}, "rev-vdW-DF2 against r²SCAN+rVV10": {"on_each_member's_sign": {"agree": 4, "disagree": 0}, "on_each_pair's_order": {"agree": 5, "disagree": 0, "too_close_to_tell": 1}, "mean_difference": 0.1, "mean_absolute_difference_as_percent_of_the_mean_size": 13.9, "mean_absolute_difference_in_changes_between_members_as_percent_of_their_mean_size": 6.1}, "RPBE-D3 against r²SCAN+rVV10": {"on_each_member's_sign": {"agree": 4, "disagree": 0}, "on_each_pair's_order": {"agree": 5, "disagree": 0, "too_close_to_tell": 1}, "mean_difference": 0.03, "mean_absolute_difference_as_percent_of_the_mean_size": 5.6, "mean_absolute_difference_in_changes_between_members_as_percent_of_their_mean_size": 46.9}, "HSE06-D3 against r²SCAN+rVV10": {"on_each_member's_sign": {"agree": 4, "disagree": 0}, "on_each_pair's_order": {"agree": 5, "disagree": 0, "too_close_to_tell": 1}, "mean_difference": -0.205, "mean_absolute_difference_as_percent_of_the_mean_size": 28.5, "mean_absolute_difference_in_changes_between_members_as_percent_of_their_mean_size": 20.4}, "ωB97M-V against r²SCAN+rVV10": {"on_each_member's_sign": {"agree": 4, "disagree": 0}, "on_each_pair's_order": {"agree": 5, "disagree": 0, "too_close_to_tell": 1}, "mean_difference": -0.115, "mean_absolute_difference_as_percent_of_the_mean_size": 16.0, "mean_absolute_difference_in_changes_between_members_as_percent_of_their_mean_size": 20.4}}}]}